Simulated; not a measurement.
{"material": "P6₃/mmc C(0001) on C2/m In₂Si₂O₇(110)", "family": "metals on semiconductors and insulators", "design": {"substrate": "In2Si2O7", "film": "C P6_3/mmc", "fit": 1}, "method": "One abrupt interface between two stoichiometric slabs in vacuum, at 0 K, with the film strained to the substrate. Indices are on the axes of each space group's standard setting. Each crystal was relaxed beforehand in r²SCAN+rVV10 in VASP. The learned potential PET-MAD ranked its faces and endings, and with D3 chose the arrangement, and but for magnetic metals and some other magnets set the film's thinning and inner displacements and each slab's far face, which DFT holds as they are. r²SCAN+rVV10 in our DFT code (PAW, 480 eV, dipole correction) relaxed up to 6 Å on each side of the interface, and the same atoms of each slab alone, for up to three pairs of endings. The values are those of the pair with the highest work of separation less the cost of its two cuts, which is the potential's less what the bare slabs gain in DFT. Band edges are those of the unstrained bulk crystals in HSE06, plus any spin–orbit shift from r²SCAN in VASP, lined up by the atoms' potentials in each slab's middle, and followed to the interface along any field there.", "check_against_measurements": {"summary": "The barriers were compared with published measurements on 249 pairs, whatever face was measured and with a pair's two barriers related by its measured gap, and were 0.45 eV off for electrons and 0.53 for holes (root mean square), with the largest misses on wide gaps. Their differences between two substrates under one metal beat predicting none, though for electrons only narrowly without the gaps of over 5 eV, but those between two metals on one substrate didn't: they were 0.44 eV off against 0.38, though 70% of those measured at 0.2 eV or more had the right sign. The works were compared with those of 62 pairs, mostly from liquid drops on ceramics or glass and then raised by 28% (the median by which the solid metals' calculated surface energies exceed their liquids' measured surface tensions), and were 0.76 J/m² too high on average, most of all on nitrides, SiC and diamond, and their differences were worse than predicting none (1.04 against 0.54 J/m²). The dipole is unchecked. Where two metals' barriers were calculated to differ by 0.65 eV or more, the measured difference was typically a third of that, so a ranking of metals is the calculation's, and may not hold in real contacts. The 25 electron barriers that were calculated at 0.6 eV or less, with 1.5 eV or more for holes, were 0.5 eV too low on average. About a fifth of the library was added after this comparison: most of its magnets, ordered alloys and semimetals, every crystal of over 24 atoms, and those with Pr, Nd or a noble gas. Eleven electron barriers with those metals, seven of them Cr's, were then 0.77 eV off, or 0.43 without Cr on BN, which was 2.2 eV too low. Three more were stopped unfinished.", "properties": {"electron barrier": {"bar": "missed, with an error in a change of substrate of 0.63 eV, against a bar of 0.40 and 1.31 for predicting no change", "least_change_taken_as_resolved": "0.65 eV"}, "hole barrier": {"bar": "missed, with an error in a change of substrate of 0.80 eV, against a bar of 0.40 and 1.71 for predicting no change", "least_change_taken_as_resolved": "0.8 eV"}}, "failed": {"a barrier's change between two metals on one substrate": "an error of 0.44 eV, against a bar of 0.40 and 0.38 for predicting no change", "work of separation": "an error in a change of 1.04 J/m², against a bar of 0.45 and 0.54 for predicting no change"}}, "known_limit": "Against measurements of liquid metals on crystals with a gap, this method's works of separation did worse than predicting no change. They are those of ideal, clean faces, and can be many times the measured ones, above all on diamond, SiC and nitrides.", "warnings": ["Nothing tests how far the two crystals would react in time, or whether this interface could be grown. Other faces, endings or oxygen contents can give very different values."], "caution": "Some of these results are doubtful; see the notes after them.", "substrate": {"formula": "In2Si2O7", "space_group": "C2/m", "lattice_lengths_A": [6.643, 8.621, 4.704], "face": "(110)", "cells_in_the_ending": 1, "outer_planes_before_relaxing": "O₂, In at 0.4 Å, Si at 0.9 Å, O at 1.6 Å", "on_the_relaxed_bare_face": "each element's outermost atom lies at a depth of 0.0 Å for O, 0.7 Å for In and 0.9 Å for Si", "hse06_gap_eV": 4.78, "r2scan_rvv10_gap_without_spin_orbit_coupling_eV": 3.6, "spin_orbit_coupling_included": true, "bare_ionisation_energy_eV": 8.75, "bare_electron_affinity_eV": 3.97}, "film": {"formula": "C", "space_group": "P6_3/mmc", "lattice_lengths_A": [2.456, 2.456, 6.64], "face": "(0001)", "cells_in_the_ending": 1, "outer_planes_before_relaxing": "C₂, C₂ at 3.3 Å", "note": "The lattice lengths are the unstrained crystal's, and the bare levels the strained film's.", "bare_work_function_eV": 4.13}, "fit": "10 cells of C(0001) on 2 of In₂Si₂O₇(110), with [11-20] along [001], in 50.7 Å² and 168 atoms; the film is strained by +1.7% and −4.5% in the plane and −0.4% along its normal", "values": {"electron_barrier_eV": 0.68, "hole_barrier_eV": 4.1, "work_of_separation_J_per_m2": 0.33, "shortest_distance_across_A": 2.94, "interface_dipole_eV": -0.52}, "standard_errors": {}, "definitions": {"electron_barrier_eV": "The substrate's conduction edge less the Fermi level.", "hole_barrier_eV": "The Fermi level less the substrate's valence edge.", "work_of_separation_J_per_m2": "The energy to part the interface into two relaxed slabs, with the film still strained.", "shortest_distance_across_A": "The shortest distance between an atom of the substrate and one of the film.", "interface_dipole_eV": "How far joining raises the film's levels against the substrate's, from where a common vacuum level puts them."}, "search": ["the learned potential PET-MAD, with D3's dispersion, relaxed 32 placings, and has a work of separation of 0.29 J/m² for this one", "In₂Si₂O₇ ends, before relaxing and in one cell of its face, in O₂, In at 0.4 Å, Si at 0.9 Å, O at 1.6 Å", "C ends, before relaxing and in one cell of its face, in C₂, C₂ at 3.3 Å"], "other_endings": [], "bonding": "shortest distance across 2.94 Å (C–O, the film's atom first); contacts within 1.17 times their covalent radii and 0.7 Å of both atoms' shortest: none", "structure": {"cell_A": [[4.704, 0.0, 0.0], [-1.469, 10.784, 0.0], [0.0, 0.0, 48.0]], "symbols": "O O In Si O O O Si In O O O O In Si O O O Si In O O O O In Si O O O Si In O O O O In Si O O O Si In O O O O In Si O O O Si In O O O O In Si O O O Si In O O O O In Si O O O Si In O O O O In Si O O O Si In O O C C C C C C C C C C C C C C C C C C C C C C C C C C C C C C C C C C C C C C C C C C C C C C C C C C C C C C C C C C C C C C C C C C C C C C C C C C C C C C C C", "substrate_atoms": 88, "positions_from_the_learned_potential_A": [[2.65, 0.38, 7.61], [4.29, 2.64, 7.38], [0.97, 4.0, 8.07], [3.39, 1.64, 8.32], [2.29, 2.64, 9.08], [4.35, 1.06, 9.51], [0.31, 4.26, 10.03], [0.17, 0.08, 10.69], [1.77, 2.99, 11.14], [2.87, 4.82, 11.47], [1.07, 1.05, 11.65], [3.19, 2.23, 12.7], [0.6, 3.91, 12.7], [2.5, 0.28, 13.13], [4.11, 3.25, 13.58], [3.19, 4.39, 14.31], [0.15, 2.39, 14.72], [1.82, 0.4, 15.13], [0.89, 1.54, 15.86], [2.5, 4.51, 16.32], [4.4, 0.87, 16.74], [1.82, 2.55, 16.75], [3.92, 3.73, 17.88], [2.07, 0.02, 17.88], [3.24, 1.77, 18.31], [0.14, 4.75, 18.76], [-0.05, 0.49, 19.49], [0.88, 3.89, 19.9], [2.55, 1.9, 20.31], [1.63, 3.03, 21.04], [3.97, 0.62, 21.49], [0.43, 2.37, 21.92], [2.55, 4.05, 21.93], [-0.04, 5.24, 22.99], [2.87, 1.46, 23.17], [3.97, 3.3, 23.46], [1.6, 0.82, 23.94], [0.72, 2.03, 24.6], [0.64, 10.64, 25.15], [3.44, 3.65, 25.54], [2.34, 4.64, 26.3], [0.04, 2.29, 26.54], [1.45, 3.64, 27.24], [3.83, 0.5, 27.05], [1.91, 5.77, 7.61], [3.55, 8.03, 7.38], [0.24, 9.39, 8.07], [2.65, 7.03, 8.32], [1.55, 8.03, 9.08], [3.62, 6.45, 9.51], [-0.42, 9.66, 10.03], [-0.56, 5.47, 10.69], [1.03, 8.38, 11.14], [2.14, 10.22, 11.47], [0.33, 6.44, 11.65], [2.45, 7.63, 12.7], [-0.14, 9.3, 12.7], [1.77, 5.67, 13.13], [3.37, 8.64, 13.58], [2.45, 9.78, 14.31], [-0.58, 7.79, 14.72], [1.08, 5.79, 15.13], [0.16, 6.93, 15.86], [1.77, 9.9, 16.32], [3.67, 6.27, 16.74], [1.08, 7.95, 16.75], [3.19, 9.12, 17.88], [1.33, 5.41, 17.88], [2.5, 7.17, 18.31], [-0.6, 10.14, 18.76], [-0.78, 5.88, 19.49], [0.15, 9.28, 19.9], [1.82, 7.29, 20.31], [0.89, 8.43, 21.04], [3.24, 6.01, 21.49], [-0.3, 7.77, 21.92], [1.82, 9.45, 21.93], [-0.77, 10.63, 22.99], [2.14, 6.85, 23.17], [3.23, 8.69, 23.46], [0.86, 6.21, 23.94], [-0.02, 7.42, 24.6], [1.37, 5.25, 25.14], [2.71, 9.04, 25.54], [1.61, 10.03, 26.3], [-0.69, 7.68, 26.54], [0.72, 9.03, 27.24], [3.08, 5.9, 27.05], [0.79, 3.35, 40.62], [0.83, 1.93, 40.62], [0.71, 3.27, 37.04], [1.9, 2.54, 37.04], [0.71, 3.36, 33.58], [0.76, 1.94, 33.59], [0.62, 3.33, 30.16], [1.81, 2.6, 30.17], [4.37, 1.2, 40.62], [2.95, 10.56, 40.62], [4.3, 1.12, 37.04], [0.78, 0.39, 37.04], [4.3, 1.21, 33.59], [2.87, 10.56, 33.59], [4.21, 1.17, 30.16], [0.69, 0.44, 30.16], [3.14, 3.35, 40.62], [3.18, 1.93, 40.62], [3.06, 3.27, 37.04], [4.25, 2.54, 37.04], [3.06, 3.36, 33.58], [3.11, 1.94, 33.59], [2.97, 3.33, 30.16], [4.16, 2.6, 30.15], [2.02, 1.2, 40.62], [0.6, 10.56, 40.62], [1.95, 1.12, 37.04], [3.14, 0.39, 37.04], [1.94, 1.21, 33.59], [0.52, 10.56, 33.59], [1.85, 1.17, 30.17], [3.04, 0.44, 30.17], [-0.56, 9.82, 40.62], [-0.52, 8.4, 40.62], [-0.64, 9.74, 37.04], [0.55, 9.01, 37.04], [-0.64, 9.83, 33.59], [-0.6, 8.41, 33.59], [-0.73, 9.8, 30.16], [0.46, 9.07, 30.17], [3.02, 7.67, 40.62], [3.07, 6.24, 40.62], [2.95, 7.59, 37.04], [-0.57, 6.86, 37.04], [2.94, 7.68, 33.58], [2.99, 6.25, 33.58], [2.85, 7.64, 30.14], [-0.66, 6.91, 30.14], [1.79, 9.82, 40.62], [1.83, 8.4, 40.62], [1.71, 9.74, 37.04], [2.9, 9.01, 37.04], [1.71, 9.83, 33.58], [1.76, 8.41, 33.58], [1.62, 9.8, 30.17], [2.81, 9.07, 30.15], [0.67, 7.67, 40.62], [0.72, 6.24, 40.62], [0.6, 7.59, 37.04], [1.78, 6.86, 37.04], [0.59, 7.68, 33.58], [0.64, 6.25, 33.58], [0.5, 7.64, 30.15], [1.69, 6.91, 30.15], [-0.45, 5.51, 40.62], [-0.4, 4.09, 40.62], [-0.52, 5.43, 37.04], [0.67, 4.7, 37.04], [-0.52, 5.52, 33.58], [-0.48, 4.09, 33.59], [-0.62, 5.49, 30.15], [0.57, 4.76, 30.16], [1.9, 5.51, 40.62], [1.95, 4.09, 40.62], [1.83, 5.43, 37.04], [3.02, 4.7, 37.04], [1.83, 5.52, 33.58], [1.87, 4.09, 33.59], [1.74, 5.49, 30.15], [2.93, 4.76, 30.15]], "relaxed_positions_A": [[2.65, 0.38, 7.61], [4.29, 2.64, 7.38], [0.97, 4.0, 8.07], [3.39, 1.64, 8.32], [2.29, 2.64, 9.08], [4.35, 1.06, 9.51], [0.31, 4.26, 10.03], [0.17, 0.08, 10.69], [1.77, 2.99, 11.14], [2.87, 4.82, 11.47], [1.07, 1.05, 11.65], [3.19, 2.23, 12.7], [0.6, 3.91, 12.7], [2.5, 0.28, 13.13], [4.11, 3.25, 13.58], [3.19, 4.39, 14.31], [0.15, 2.39, 14.72], [1.82, 0.4, 15.13], [0.89, 1.54, 15.86], [2.5, 4.51, 16.32], [4.4, 0.87, 16.74], [1.82, 2.55, 16.75], [3.92, 3.73, 17.88], [2.07, 0.02, 17.88], [3.24, 1.77, 18.31], [0.14, 4.75, 18.76], [-0.05, 0.49, 19.49], [0.88, 3.89, 19.9], [2.55, 1.9, 20.31], [1.63, 3.03, 21.04], [3.97, 0.62, 21.49], [0.43, 2.37, 21.92], [2.55, 4.05, 21.93], [-0.03, 5.24, 22.97], [2.86, 1.47, 23.15], [3.99, 3.29, 23.49], [1.6, 0.81, 23.93], [0.72, 2.01, 24.62], [0.67, 10.6, 25.09], [3.47, 3.63, 25.55], [2.35, 4.63, 26.28], [0.06, 2.28, 26.58], [1.45, 3.65, 27.22], [3.81, 0.51, 27.01], [1.91, 5.77, 7.61], [3.55, 8.03, 7.38], [0.24, 9.39, 8.07], [2.65, 7.03, 8.32], [1.55, 8.03, 9.08], [3.62, 6.45, 9.51], [-0.42, 9.66, 10.03], [-0.56, 5.47, 10.69], [1.03, 8.38, 11.14], [2.14, 10.22, 11.47], [0.33, 6.44, 11.65], [2.45, 7.63, 12.7], [-0.14, 9.3, 12.7], [1.77, 5.67, 13.13], [3.37, 8.64, 13.58], [2.45, 9.78, 14.31], [-0.58, 7.79, 14.72], [1.08, 5.79, 15.13], [0.16, 6.93, 15.86], [1.77, 9.9, 16.32], [3.67, 6.27, 16.74], [1.08, 7.95, 16.75], [3.19, 9.12, 17.88], [1.33, 5.41, 17.88], [2.5, 7.17, 18.31], [-0.6, 10.14, 18.76], [-0.78, 5.88, 19.49], [0.15, 9.28, 19.9], [1.82, 7.29, 20.31], [0.89, 8.43, 21.04], [3.24, 6.01, 21.49], [-0.3, 7.77, 21.92], [1.82, 9.45, 21.93], [-0.77, 10.62, 22.97], [2.13, 6.86, 23.15], [3.25, 8.68, 23.49], [0.87, 6.2, 23.93], [-0.01, 7.39, 24.62], [1.4, 5.2, 25.09], [2.73, 9.03, 25.54], [1.62, 10.02, 26.28], [-0.68, 7.67, 26.58], [0.72, 9.03, 27.22], [3.07, 5.9, 27.01], [0.7, 3.36, 40.4], [0.74, 1.93, 40.4], [0.62, 3.28, 36.83], [1.81, 2.54, 36.83], [0.7, 3.39, 33.49], [0.75, 1.96, 33.49], [0.64, 3.32, 30.13], [1.82, 2.59, 30.14], [4.28, 1.2, 40.4], [2.86, 10.56, 40.4], [4.21, 1.12, 36.83], [0.7, 0.39, 36.83], [4.29, 1.23, 33.49], [2.86, 10.59, 33.49], [4.22, 1.16, 30.14], [0.71, 0.43, 30.14], [3.05, 3.36, 40.4], [3.1, 1.93, 40.4], [2.98, 3.28, 36.83], [4.17, 2.54, 36.83], [3.05, 3.39, 33.49], [3.1, 1.96, 33.49], [2.99, 3.32, 30.12], [4.18, 2.59, 30.12], [1.93, 1.2, 40.4], [0.51, 10.56, 40.4], [1.86, 1.12, 36.83], [3.05, 0.39, 36.83], [1.93, 1.23, 33.5], [0.51, 10.59, 33.5], [1.87, 1.16, 30.15], [3.06, 0.43, 30.15], [-0.65, 9.83, 40.4], [-0.61, 8.4, 40.4], [-0.73, 9.75, 36.83], [0.46, 9.01, 36.83], [-0.66, 9.86, 33.49], [-0.61, 8.43, 33.49], [-0.71, 9.79, 30.14], [0.48, 9.06, 30.15], [2.93, 7.67, 40.4], [2.98, 6.24, 40.4], [2.86, 7.59, 36.83], [-0.66, 6.86, 36.83], [2.93, 7.7, 33.49], [2.98, 6.27, 33.49], [2.88, 7.63, 30.1], [-0.63, 6.9, 30.1], [1.7, 9.83, 40.4], [1.74, 8.4, 40.4], [1.63, 9.75, 36.83], [2.81, 9.01, 36.83], [1.7, 9.86, 33.49], [1.74, 8.43, 33.49], [1.64, 9.79, 30.14], [2.83, 9.06, 30.12], [0.58, 7.67, 40.4], [0.63, 6.24, 40.4], [0.51, 7.59, 36.83], [1.7, 6.86, 36.83], [0.57, 7.7, 33.49], [0.63, 6.27, 33.49], [0.53, 7.63, 30.12], [1.72, 6.9, 30.11], [-0.54, 5.51, 40.4], [-0.49, 4.09, 40.4], [-0.61, 5.43, 36.83], [0.58, 4.7, 36.83], [-0.54, 5.54, 33.49], [-0.49, 4.12, 33.49], [-0.59, 5.47, 30.11], [0.6, 4.74, 30.12], [1.82, 5.51, 40.4], [1.86, 4.09, 40.4], [1.74, 5.43, 36.83], [2.93, 4.7, 36.83], [1.81, 5.54, 33.49], [1.86, 4.12, 33.49], [1.76, 5.48, 30.12], [2.95, 4.74, 30.11]], "largest_force_eV_per_A": 0.229}, "notes_on_the_results": {"warnings": ["C has few states at its Fermi level, which its faces, strain or doping can therefore move, and it's calculated without spin–orbit coupling."]}, "run_times": ["structure search with the learned potential PET-MAD and D3 (168 atoms): 642 s on 16 vCPUs (AMD EPYC).", "r²SCAN+rVV10 potentials and edges of a bulk crystal in our DFT code (11 atoms): 7 s on 16 vCPUs (AMD EPYC).", "HSE06 band edges of a bulk crystal in our DFT code (11 atoms): 8 s on 16 vCPUs (AMD EPYC).", "r²SCAN+rVV10 relaxation of a slab in our DFT code, 3 runs (80 to 168 atoms): 57 to 356 s each on 16 vCPUs (AMD EPYC).", "r²SCAN+rVV10 single point of a slab in our DFT code (168 atoms): 461 s on 60 vCPUs (Intel Xeon).", "r²SCAN+rVV10 single point of a slab in our DFT code, 2 runs (80 to 88 atoms): 156 to 254 s each on 16 vCPUs (AMD EPYC, Intel Xeon)."]}